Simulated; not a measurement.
{"series": "Defects on a site of Ga in wurtzite GaN, at the charge -2", "what_changes": "the guest", "about": "These values are gathered from the members' own records, and the series may have further members that aren't given here. A pair of members is compared in the methods that have both. The methods disagree on it if two put it in opposite orders, each by more than any stated margin, and it's otherwise too close to tell if one is within that margin. Signs are counted likewise. A percentage is null where the mean size is within the margin. Agreement between methods doesn't show that they're right.", "quantities": [{"quantity": "the relaxation volume with the Fermi level tied to the valence band's edge, in Å³", "methods_and_checks": ["Plane-wave PAW DFT, from supercells' stresses, with each method on its own lattice. Against measurements, and as a share of their mean size, HSE06 missed the volumes of 12 dopants in Si, Ge, GaAs and diamond by 20% on average, the pressure shifts of 16 levels in Si, Ge, GaAs and InP by 19%, and the traceless dipoles of 6 defects in Si and diamond by 26%, with every clear sign right. Most of those levels' shifts are largely the band's own. No other host was checked, and so no oxide or nitride."], "members": [{"member": "Ag on a site of Ga", "HSE06": 9.8, "DD-r²SCAN": 9.7, "r²SCAN": 9.4, "HSEsol": 9.1}, {"member": "K on a site of Ga", "HSE06": 16.0, "DD-r²SCAN": 15.7, "r²SCAN": 15.5}, {"member": "Li on a site of Ga", "HSE06": 1.9, "DD-r²SCAN": 1.7, "r²SCAN": 1.3}, {"member": "Na on a site of Ga", "HSE06": 8.7, "DD-r²SCAN": 8.3, "r²SCAN": 8.1}], "agreement": {"margin": 0.7, "all methods": {"on_each_member's_sign": {"agree": 4, "disagree": 0}, "on_each_pair's_order": {"agree": 6, "disagree": 0}}, "DD-r²SCAN against HSE06": {"on_each_member's_sign": {"agree": 4, "disagree": 0}, "on_each_pair's_order": {"agree": 6, "disagree": 0}, "mean_difference": -0.25, "mean_absolute_difference_as_percent_of_the_mean_size": 2.7, "mean_absolute_difference_in_changes_between_members_as_percent_of_their_mean_size": 2.3}, "r²SCAN against HSE06": {"on_each_member's_sign": {"agree": 4, "disagree": 0}, "on_each_pair's_order": {"agree": 6, "disagree": 0}, "mean_difference": -0.525, "mean_absolute_difference_as_percent_of_the_mean_size": 5.8, "mean_absolute_difference_in_changes_between_members_as_percent_of_their_mean_size": 1.6}}}]}